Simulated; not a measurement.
{"series": "Adsorption of NHx on amorphous InGaZnO₄ with 6.9 OH per nm²", "what_changes": "the number of H", "about": "These values are gathered from the members' own records, and the series may have further members that aren't given here. A pair of members is compared in the methods that have both. The methods disagree on it if two put it in opposite orders, each by more than any stated margin, and it's otherwise too close to tell if one is within that margin. Signs are counted likewise. A percentage is null where the mean size is within the margin. Agreement between methods doesn't show that they're right.", "quantities": [{"quantity": "adsorption energy, in eV", "methods_and_checks": ["Plane-wave PAW DFT, with one adsorbate in a periodic slab's cell. A learned potential proposed the poses, r²SCAN+rVV10 relaxed the best, and the other functionals took its lowest structure, which they relaxed again on metals and left as it was elsewhere, so another form may be lower in them. Each value is for the lowest structure found in which the adsorbate stays whole, counted from the clean slab and the free adsorbate, and is negative for binding. A member that reacted in every start, or in effect in its lowest structure, is missing. Reactions weren't searched for and no barrier was calculated, so a member with no remark on a lower product may be only metastable too. Members can also differ in their cell, as each one's coverage shows, and unlike surfaces in their slab's thickness and in how fully they're ended."], "members": [{"member": "N", "note": "0.9 per nm²; N bonded to the surface's Zn at 1.91 Å, with 1 Zn–O and 1 Ga–O bonds of the slab opened; counted from a metastable form of the clean slab; its class is unchecked against measurements", "r²SCAN+rVV10": -1.76, "rev-vdW-DF2": -2.16, "RPBE-D3": -2.05, "HSE06-D3": -1.81, "ωB97M-V": -1.66}, {"member": "NH2", "note": "0.9 per nm²; N bonded to the surface's Zn at 1.99 Å, hydrogen-bonded, with 2 Zn–O bonds of the slab opened; counted from a metastable form of the clean slab; its class is unchecked against measurements", "r²SCAN+rVV10": -0.99, "rev-vdW-DF2": -0.95, "RPBE-D3": -0.85, "HSE06-D3": -0.89, "ωB97M-V": -0.85}, {"member": "NH3", "note": "0.9 per nm²; N bonded to the surface's Ga at 2.12 Å, hydrogen-bonded; counted from a metastable form of the clean slab; its class is unchecked against measurements", "r²SCAN+rVV10": -1.03, "rev-vdW-DF2": -0.9, "RPBE-D3": -0.79, "HSE06-D3": -0.95, "ωB97M-V": -0.98}], "agreement": {"margin": 0.05, "all methods": {"on_each_member's_sign": {"agree": 3, "disagree": 0}, "on_each_pair's_order": {"agree": 2, "disagree": 1}}, "rev-vdW-DF2 against r²SCAN+rVV10": {"on_each_member's_sign": {"agree": 3, "disagree": 0}, "on_each_pair's_order": {"agree": 2, "disagree": 0, "too_close_to_tell": 1}, "mean_difference": -0.0767, "mean_absolute_difference_as_percent_of_the_mean_size": 15.1, "mean_absolute_difference_in_changes_between_members_as_percent_of_their_mean_size": 68.8}, "RPBE-D3 against r²SCAN+rVV10": {"on_each_member's_sign": {"agree": 3, "disagree": 0}, "on_each_pair's_order": {"agree": 2, "disagree": 0, "too_close_to_tell": 1}, "mean_difference": 0.03, "mean_absolute_difference_as_percent_of_the_mean_size": 17.7, "mean_absolute_difference_in_changes_between_members_as_percent_of_their_mean_size": 68.8}, "HSE06-D3 against r²SCAN+rVV10": {"on_each_member's_sign": {"agree": 3, "disagree": 0}, "on_each_pair's_order": {"agree": 2, "disagree": 0, "too_close_to_tell": 1}, "mean_difference": 0.0433, "mean_absolute_difference_as_percent_of_the_mean_size": 6.1, "mean_absolute_difference_in_changes_between_members_as_percent_of_their_mean_size": 19.5}, "ωB97M-V against r²SCAN+rVV10": {"on_each_member's_sign": {"agree": 3, "disagree": 0}, "on_each_pair's_order": {"agree": 2, "disagree": 0, "too_close_to_tell": 1}, "mean_difference": 0.0967, "mean_absolute_difference_as_percent_of_the_mean_size": 7.7, "mean_absolute_difference_in_changes_between_members_as_percent_of_their_mean_size": 11.7}}}]}